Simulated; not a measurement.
{"property": "how strain changes a point defect's energies", "host": "4H-SiC", "formula": "SiC", "defect": "Ti on a site of Si paired with an interstitial F", "symbol": "Ti_Si–F_i", "method": "Plane-wave PAW DFT, in a supercell of 160 sites with one k-point away from Γ, Gaussian smearing of 0.01 eV and no symmetry, at 0 K and without vibrations, dispersion or spin–orbit coupling. Each charge starts from its own lowest site, structure and spin, which a search of many sites, rebonded shapes and random moves had found in r²SCAN and HSE06, without strain and with an older build. HSE06 relaxed the atoms to 0.005 eV/Å without strain, and to 0.01 at each strain of the series. DD-r²SCAN and r²SCAN each moved the atoms again, without strain. Each method has its own lattice and elastic constants, and its cutoff's middle is 510 eV in HSE06, 570 eV in DD-r²SCAN and 570 eV in r²SCAN. DD-r²SCAN is a dielectric-dependent global hybrid on r²SCAN, whose 15.1% of exact exchange is the inverse of r²SCAN's optical permittivity. G₀W₀ gives only the slope of the host's gap, on r²SCAN's orbitals and lattice and among 6×6×2 k-points. Each relaxed cell was searched for lower electronic states. A strained one starts from the unstrained structure and magnetic order, so another form may come lower under strain. Dipoles come from the stress less the perfect supercell's, averaged over the defect's own symmetry. Charged formation energies have Kumagai and Oba's correction, with r²SCAN's static permittivity and its slope in the strain. Their dipoles take the band edge's own slope, in place of the program's estimated offset.", "known_error": "Against measurements, and as a share of their mean size, HSE06 missed the volumes of 12 dopants in Si, Ge, GaAs and diamond by 20% on average, the pressure shifts of 16 levels in Si, Ge, GaAs and InP by 19%, and the traceless dipoles of 6 defects in Si and diamond by 26%, with every clear sign right. Most of those levels' shifts are largely the band's own. No other host was checked, and so no oxide or nitride.", "definitions": "Strain and stress are positive in tension. The conventional cell's a lies along x and its b in the plane of x and y, and tensors are listed as xx, yy, zz, yz, xz and xy. The elastic dipole is minus the formation energy's slope in the strain, with the atoms' chemical potentials fixed. The relaxation volume is that energy's slope in the pressure, where 1 Å³ is 6.24 meV/GPa. It's the crystal's change of volume at a fixed number of sites. An atom's listed neighbours are only its nearest, and may leave out bonds that are over about a tenth longer. A charged defect's values depend on where its electrons go, and have the Fermi level tied to the valence band's top unless they name the conduction band. Where a strain splits either edge, dipoles and slopes take its mean, while the series takes the highest valence state and the lowest conduction one. Under biaxial strain the crystal is a film on the named plane with a free face, and under uniaxial stress a bar along the named direction with free sides, both by linear elasticity. Slopes are for the printed orientation under each equivalent plane or direction. The series takes at each sign the one that lowers the energy most, as if the defect could turn. Each charge is oriented and turned by itself, so the difference of two charges' printed slopes needn't be a level's. The values hold only for the printed form and its copies under the host's symmetry. Any form on an unlike site or along an unlike bond (basal instead of along c, or the reverse) wasn't strained, though it can lie close in energy and have slopes of the other sign.", "notes": [], "host_crystal": {"space_group": "P6_3mc", "a_b_c_Å": {"HSE06": [3.073, 3.073, 10.056], "DD-r²SCAN": [3.069, 3.069, 10.048], "r²SCAN": [3.078, 3.078, 10.077]}, "volume_per_atom_Å3": {"HSE06": 10.28, "DD-r²SCAN": 10.25, "r²SCAN": 10.33}, "bulk_modulus_GPa": {"HSE06": 232, "DD-r²SCAN": 235, "r²SCAN": 227}, "elastic_constants_in_HSE06_GPa": {"C11": 528, "C12": 115, "C13": 57, "C33": 577, "C44": 171, "C66": 207}, "band_gap_eV": {"HSE06": 3.15, "DD-r²SCAN": 3.51, "r²SCAN": 2.61}, "gap_under_pressure_meV_per_GPa": {"HSE06": 2.3, "DD-r²SCAN": 3.0, "r²SCAN": 2.3, "G₀W₀": 4.4}, "dipole_to_add_per_unit_charge_for_the_conduction_band_in_HSE06_eV": [-2.6, -2.6, 6.8, 0.0, 0.0, 0.0]}, "states": [{"charge": 1, "net_spin_μB": 0, "structure_in_HSE06": {"point_group_within_0.1_Å": "3m", "in_words": "One F lies between the sites, with 1 C at 1.42 Å and 1 Ti at 1.86 Å. One Ti lies between the sites, with 1 F at 1.86 Å, 4 C at 1.98 to 2.10 Å and 3 Si at 2.54 Å. A site of Si, which in the perfect crystal has 4 neighbours at a mean 1.88 Å, is empty, with 3 C at 2.11 Å and 1 C at 2.31 Å from its middle. The host's other largest moves are C by 0.43 Å.", "nearest_atoms_Å": ["F 0.01 -0.02 0.92", "Ti 0.00 0.01 -0.94", "C 0.00 0.01 2.33", "C -0.01 -1.96 -0.74", "C -1.71 0.99 -0.73", "C 1.70 0.99 -0.73", "C -0.01 0.01 -3.04", "Si -0.01 -1.93 -2.59", "Si 1.68 0.98 -2.58", "Si -1.69 0.98 -2.58"]}, "Bader_charges_and_volumes_in_HSE06": "F -0.74 e and 9.0 Å³; Ti +1.86 e and 7.6 Å³; the perfect host's C -2.86 e and 16.3 Å³; the perfect host's Si +2.86 e and 4.3 Å³", "elastic_dipole_eV": {"HSE06": [18.9, 18.9, 27.0, 0.0, 0.0, 0.0], "DD-r²SCAN": [19.1, 19.1, 27.7, 0.0, 0.0, 0.0], "r²SCAN": [19.0, 19.0, 27.2, 0.0, 0.0, 0.0]}, "relaxation_volume_Å3": {"HSE06": 14.9, "DD-r²SCAN": 15.0, "r²SCAN": 15.4}, "relaxation_volume_with_the_Fermi_level_at_the_conduction_band_Å3": {"HSE06": 15.3, "DD-r²SCAN": 15.5, "r²SCAN": 15.7}, "slopes_of_the_formation_energy": {"meV_per_%_of_biaxial_strain": {"(0 0 1)": {"HSE06": -324, "DD-r²SCAN": -332, "r²SCAN": -332}}, "meV_per_%_of_strain_under_uniaxial_stress": {"[1 0 0], [1 1 0], [0 1 0]": {"HSE06": -128, "DD-r²SCAN": -133, "r²SCAN": -133}}}}, {"charge": -1, "net_spin_μB": 0, "structure_in_HSE06": {"point_group_within_0.1_Å": "m", "in_words": "One F lies between the sites, with 2 Si at 1.88 Å and 1 Ti at 1.90 Å. One Ti has 1 F at 1.90 Å and 4 C at 2.02 to 2.05 Å, and lies on a site of Si, which in the perfect crystal has 4 neighbours at a mean 1.89 Å.", "nearest_atoms_Å": ["F -0.77 -0.45 0.33", "Ti 0.77 0.45 -0.33", "Si -2.31 0.43 -0.31", "Si -0.77 -2.21 -0.31", "C 2.43 1.40 -0.98", "C 0.83 -1.48 -1.03", "C 0.82 0.47 1.72", "C -0.86 1.45 -1.03"]}, "Bader_charges_and_volumes_in_HSE06": "F -0.92 e and 7.3 Å³; Ti +1.93 e and 8.0 Å³", "elastic_dipole_eV": {"HSE06": [19.3, 18.7, 22.4, -0.2, -0.4, 0.5], "DD-r²SCAN": [19.7, 19.1, 23.0, -0.3, -0.5, 0.5], "r²SCAN": [19.2, 18.6, 22.4, -0.3, -0.5, 0.6]}, "relaxation_volume_Å3": {"HSE06": 13.9, "DD-r²SCAN": 14.0, "r²SCAN": 14.2}, "relaxation_volume_with_the_Fermi_level_at_the_conduction_band_Å3": {"HSE06": 13.5, "DD-r²SCAN": 13.6, "r²SCAN": 13.8}, "slopes_of_the_formation_energy": {"meV_per_%_of_biaxial_strain": {"(0 0 1)": {"HSE06": -335, "DD-r²SCAN": -345, "r²SCAN": -338}}, "meV_per_%_of_strain_under_uniaxial_stress": {"[1 0 0], [1 1 0]": {"HSE06": -136, "DD-r²SCAN": -142, "r²SCAN": -139}, "[0 1 0]": {"HSE06": -126, "DD-r²SCAN": -130, "r²SCAN": -128}}}}], "levels": [{"transition": "(+1/-1)", "notes": ["These charges' lowest forms are different centres, on unlike sites. So this level and its shifts hold only if the defect can move from one to the other."], "above_the_valence_band_eV": {"HSE06": 1.25, "DD-r²SCAN": 1.32, "r²SCAN": 0.81}, "growth_of_its_distance_from_the_valence_band_meV_per_GPa": {"HSE06": -3, "DD-r²SCAN": -3, "r²SCAN": -4}, "growth_of_its_distance_from_the_conduction_band_meV_per_GPa": {"HSE06": 5, "DD-r²SCAN": 6, "r²SCAN": 6}}], "agreement_of_the_methods": "Each of the defect's volumes and slopes has 3 methods. Of the 10 that aren't close to zero, they agree on every sign, and their range is a median 3% of the largest size. They agree on the order of the charges' volumes.", "series_in_HSE06": {"hydrostatic_pressure": {"volume_change_%": [-1.5, 0.0, 1.5], "pressure_GPa": [3.6, 0.0, -3.38], "band_gap_eV": [3.153, 3.146, 3.138], "charge_+1": {"change_in_formation_energy_meV": [330, 0, -319], "the_same_at_the_conduction_band_meV": [337, 0, -327], "mean_distance_from_F_to_its_1_nearest_C_Å": [1.415, 1.419, 1.424], "mean_distance_from_Ti_to_its_1_nearest_F_Å": [1.849, 1.856, 1.863]}, "charge_-1": {"change_in_formation_energy_meV": [307, 0, -298], "mean_distance_from_F_to_its_2_nearest_Si_Å": [1.87, 1.878, 1.887], "mean_distance_from_Ti_to_its_1_nearest_F_Å": [1.9, 1.904, 1.907]}, "(+1/-1)_between_different_centres_above_the_valence_band_eV": [1.241, 1.252, 1.263]}, "biaxial_strain_on_(0 0 1)": {"strain_%": [-2.0, -1.0, 0.0, 1.0, 2.0], "stress_GPa": [-13.7, -6.58, 0.0, 6.06, 11.62], "volume_change_per_unit_strain": 1.8, "band_gap_eV": [2.986, 3.073, 3.146, 3.145, 3.042], "rise_of_the_valence_top_beyond_its_mean_slope_meV": [13, 3, 0, 64, 161], "charge_+1": {"change_in_formation_energy_meV": [676, 330, 0, -257, -473], "the_same_at_the_conduction_band_meV": [516, 257, 0, -258, -577], "mean_distance_from_F_to_its_1_nearest_C_Å": [1.419, 1.419, 1.419, 1.419, 1.419], "mean_distance_from_Ti_to_its_1_nearest_F_Å": [1.862, 1.859, 1.856, 1.853, 1.852]}, "charge_-1": {"change_in_formation_energy_meV": [652, 331, 0, -399, -832], "mean_distance_from_F_to_its_2_nearest_Si_Å": [1.85, 1.864, 1.878, 1.892, 1.906], "mean_distance_from_Ti_to_its_1_nearest_F_Å": [1.892, 1.898, 1.904, 1.91, 1.916]}, "(+1/-1)_between_different_centres_above_the_valence_band_eV": [1.241, 1.253, 1.252, 1.181, 1.073]}, "uniaxial_stress_along_[1 0 0]_unless_another_is_named": {"strain_%": [-1.0, 0.0, 1.0], "stress_GPa": [-5.12, 0.0, 4.87], "volume_change_per_unit_strain": 0.71, "band_gap_eV": [3.04, 3.146, 3.069], "rise_of_the_valence_top_beyond_its_mean_slope_meV": [55, 0, 50], "charge_+1": {"change_in_formation_energy_meV": [177, 0, -82], "the_same_at_the_conduction_band_meV": [71, 0, -159], "mean_distance_from_F_to_its_1_nearest_C_Å": [1.42, 1.419, 1.419], "mean_distance_from_Ti_to_its_1_nearest_F_Å": [1.858, 1.856, 1.855]}, "charge_-1": {"direction": ["[0 1 0]", null, "[1 0 0]"], "change_in_formation_energy_meV": [69, 0, -188], "mean_distance_from_F_to_its_2_nearest_Si_Å": [1.87, 1.878, 1.882], "mean_distance_from_Ti_to_its_1_nearest_F_Å": [1.905, 1.904, 1.908]}, "(+1/-1)_between_different_centres_above_the_valence_band_eV": [1.198, 1.252, 1.2]}}, "run_times": ["HSE06 relaxation and search for lower states of the perfect supercell, in the DFT code (160 atoms): 21 s on one H100.", "HSE06 relaxation and search for lower states, in the DFT code, 2 runs (161 atoms): 25 to 38 s each on one H100.", "HSE06 relaxations and searches for lower states under strain of the perfect supercell, in the DFT code, 4 runs (160 atoms): 33 to 60 s each on one H200.", "HSE06 relaxations and searches for lower states under strain, in the DFT code, 2 runs (161 atoms): 139 to 159 s each on one H100.", "DD-r²SCAN relaxation and search for lower states of the perfect supercell, in the DFT code (160 atoms): 26 s on one H100.", "DD-r²SCAN relaxation and search for lower states, in the DFT code, 2 runs (161 atoms): 32 to 35 s each on one H100.", "r²SCAN relaxation and search for lower states of the perfect supercell, in the DFT code (160 atoms): 89 s on 8 vCPUs (AMD EPYC).", "r²SCAN relaxation and search for lower states, in the DFT code, 2 runs (161 atoms): 114 to 152 s each on 8 vCPUs (AMD EPYC 9755)."]}